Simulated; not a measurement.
{"material": "P-3m1 SnS₂(0001) on P2₁/m PbTi₃O₇(001)", "family": "junctions of semiconductors and insulators", "design": {"substrate": "PbTi3O7", "film": "SnS2", "fit": 1}, "method": "One abrupt interface between two stoichiometric slabs in vacuum, at 0 K, with the film strained to the substrate. Indices are on the axes of each space group's standard setting. Each crystal was relaxed beforehand in r²SCAN+rVV10 in VASP. The learned potential PET-MAD ranked its faces and endings, and with D3 chose the arrangement, and but for magnetic metals and some other magnets set the film's thinning and inner displacements and each slab's far face, which DFT holds as they are. r²SCAN+rVV10 in our DFT code (PAW, 480 eV, dipole correction) relaxed up to 6 Å on each side of the interface, and the same atoms of each slab alone, for up to three pairs of endings. The values are those of the pair with the highest work of separation less the cost of its two cuts, which is the potential's less what the bare slabs gain in DFT. Band edges are those of the unstrained bulk crystals in HSE06, plus any spin–orbit shift from r²SCAN in VASP, lined up by the atoms' potentials in each slab's middle, and followed to the interface along any field there.", "check_against_measurements": {"summary": "The valence offsets were compared with published measurements on 103 pairs, whatever face was measured, and the conduction offsets on 40, many of them derived from measured gaps. They were 0.91 and 0.93 eV off (root mean square). Half of the valence offsets were within 0.38 eV, but 19 missed by over 1 eV, and the worst by 3.9 eV. Sorted afterwards, those with a face that is said to be made neutral by a partly filled plane, or with a warning of a field, did no better than predicting no change, and those with a gap of over 6 eV were about 1.2 eV off. The work and the dipole are unchecked. About a fifth of the library was added after this comparison: most of its magnets, ordered alloys and semimetals, every crystal of over 24 atoms, and those with Pr, Nd or a noble gas.", "properties": {"valence offset": {"bar": "missed, with a mean error in a change of 0.92 eV, against a bar of 0.35 and 1.76 for predicting no change", "least_change_taken_as_resolved": "0.95 eV"}, "conduction offset": {"bar": "missed, with a mean error in a change of 0.70 eV, against a bar of 0.35 and 1.42 for predicting no change", "least_change_taken_as_resolved": "0.95 eV"}}}, "warnings": ["Nothing tests how far the two crystals would react in time, or whether this interface could be grown. Other faces, endings or oxygen contents can give very different values."], "substrate": {"formula": "PbTi3O7", "space_group": "P2_1/m", "lattice_lengths_A": [6.585, 3.808, 10.722], "face": "(001)", "cells_in_the_ending": 1, "outer_planes_before_relaxing": "O, TiO at 0.8 Å, O at 1.0 Å, Ti at 1.6 Å", "on_the_relaxed_bare_face": "each element's outermost atom lies at a depth of 0.0 Å for O, 0.7 Å for Ti and 5.8 Å for Pb", "hse06_gap_eV": 3.29, "r2scan_rvv10_gap_without_spin_orbit_coupling_eV": 2.32, "spin_orbit_coupling_included": true, "bare_ionisation_energy_eV": 7.19, "bare_electron_affinity_eV": 3.9}, "film": {"formula": "SnS2", "space_group": "P-3m1", "lattice_lengths_A": [3.664, 3.664, 5.928], "face": "(0001)", "cells_in_the_ending": 1, "outer_planes_before_relaxing": "S, Sn at 1.5 Å, S at 2.9 Å", "on_the_relaxed_bare_face": "each element's outermost atom lies at a depth of 0.0 Å for S and 1.4 Å for Sn", "note": "The lattice lengths are the unstrained crystal's, and the bare levels the strained film's.", "hse06_gap_eV": 2.28, "r2scan_rvv10_gap_without_spin_orbit_coupling_eV": 1.69, "spin_orbit_coupling_included": true, "bare_ionisation_energy_eV": 7.42, "bare_electron_affinity_eV": 5.13}, "fit": "2 cells of SnS₂(0001) on 1 of PbTi₃O₇(001), with [11-20] along [010], in 25.1 Å² and 68 atoms; the film is strained by +3.9% and +3.8% in the plane and −3.4% along its normal", "values": {"valence_offset_eV": -0.89, "conduction_offset_eV": -1.89, "work_of_separation_J_per_m2": 0.48, "shortest_distance_across_A": 2.72, "interface_dipole_eV": -0.66, "alignment": "staggered (type II), with the lower conduction edge in SnS₂ and the higher valence edge in PbTi₃O₇"}, "standard_errors": {}, "definitions": {"valence_offset_eV": "The film's valence edge less the substrate's.", "conduction_offset_eV": "The film's conduction edge less the substrate's.", "work_of_separation_J_per_m2": "The energy to part the interface into two relaxed slabs, with the film still strained.", "shortest_distance_across_A": "The shortest distance between an atom of the substrate and one of the film.", "interface_dipole_eV": "How far joining raises the film's levels against the substrate's, from where a common vacuum level puts them."}, "search": ["the learned potential PET-MAD, with D3's dispersion, relaxed 32 placings of 2 pairs of endings, and has a work of separation of 0.52 J/m² for this one", "PbTi₃O₇ ends, before relaxing and in one cell of its face, in O, TiO at 0.8 Å, O at 1.0 Å, Ti at 1.6 Å", "SnS₂ ends, before relaxing and in one cell of its face, in S, Sn at 1.5 Å, S at 2.9 Å"], "other_endings": ["in the same DFT with PbTi₃O₇ ending in PbO, TiO at 0.9 Å, O at 1.3 Å, O₂ at 2.5 Å, which ranks 0.16 J/m² behind: valence offset −1.04 eV, conduction offset −2.04 eV, dipole +0.29 eV and work of separation 0.31 J/m², with a bare ionisation energy of 6.08 eV for PbTi₃O₇ and S–O nearest across (its joined cell's furthest atom, of Pb, moved 0.68 Å)"], "bonding": "shortest distance across 2.72 Å (S–Ti, the film's atom first); contacts within 1.17 times their covalent radii and 0.7 Å of both atoms' shortest: S–Ti 4.0 per nm² at 2.72 Å", "structure": {"cell_A": [[3.808, 0.0, 0.0], [0.0, 6.585, 0.0], [0.0, 0.0, 56.0]], "symbols": "O Pb Ti O O O O Ti Pb O O Ti O O Ti O O Ti O O Ti O O Pb Ti O O O O Ti Pb O O Ti O O Ti O O Ti O O Ti O S Sn S S Sn S S Sn S S Sn S S Sn S S Sn S S Sn S S Sn S", "substrate_atoms": 44, "positions_from_the_learned_potential_A": [[2.85, 1.17, 6.89], [0.95, 2.67, 7.14], [2.85, 6.39, 8.09], [0.95, 6.57, 8.38], [2.85, 4.56, 8.05], [0.95, 2.52, 9.45], [2.85, 0.56, 9.91], [0.95, 0.78, 10.18], [2.85, 3.82, 10.3], [0.95, 5.47, 10.9], [0.95, 1.13, 12.07], [0.95, 5.73, 12.69], [0.95, 3.81, 12.98], [2.86, 5.81, 13.1], [0.95, 2.18, 13.66], [2.86, 1.92, 14.12], [0.95, 0.09, 14.57], [2.86, 6.42, 15.03], [0.95, 2.79, 15.6], [2.86, 4.78, 15.71], [2.86, 2.87, 16.0], [2.86, 0.89, 16.63], [2.86, 3.15, 17.8], [0.95, 4.88, 18.05], [2.86, 1.28, 18.58], [0.95, 1.48, 18.87], [2.86, 6.07, 19.07], [0.95, 4.05, 20.24], [2.86, 2.05, 20.44], [0.95, 2.26, 20.73], [2.86, 5.24, 21.26], [0.95, 0.38, 21.51], [0.95, 2.62, 22.66], [0.96, 0.63, 23.32], [0.95, 5.3, 23.52], [2.86, 0.68, 23.73], [0.95, 3.69, 24.22], [2.86, 3.55, 24.64], [0.95, 1.56, 25.17], [2.86, 1.22, 25.72], [0.95, 4.29, 26.14], [2.86, 6.23, 26.48], [2.85, 4.25, 26.46], [2.86, 2.52, 27.06], [2.86, 2.32, 49.11], [0.96, 3.42, 47.7], [0.96, 1.23, 46.28], [2.86, 2.33, 43.37], [0.96, 3.43, 41.96], [0.96, 1.23, 40.55], [2.86, 2.33, 37.65], [0.96, 3.43, 36.24], [0.96, 1.23, 34.82], [2.86, 2.35, 31.95], [0.96, 3.4, 30.53], [0.96, 1.24, 29.12], [0.96, 5.62, 49.11], [2.86, 0.13, 47.7], [2.86, 4.52, 46.28], [0.96, 5.62, 43.37], [2.86, 0.13, 41.96], [2.86, 4.52, 40.55], [0.96, 5.62, 37.65], [2.86, 0.13, 36.24], [2.86, 4.52, 34.82], [0.96, 5.6, 31.9], [2.86, 0.18, 30.52], [2.86, 4.57, 29.13]], "relaxed_positions_A": [[2.85, 1.17, 6.89], [0.95, 2.67, 7.14], [2.85, 6.39, 8.09], [0.95, 6.57, 8.38], [2.85, 4.56, 8.05], [0.95, 2.52, 9.45], [2.85, 0.56, 9.91], [0.95, 0.78, 10.18], [2.85, 3.82, 10.3], [0.95, 5.47, 10.9], [0.95, 1.13, 12.07], [0.95, 5.73, 12.69], [0.95, 3.81, 12.98], [2.86, 5.81, 13.1], [0.95, 2.18, 13.66], [2.86, 1.92, 14.12], [0.95, 0.09, 14.57], [2.86, 6.42, 15.03], [0.95, 2.79, 15.6], [2.86, 4.78, 15.71], [2.86, 2.87, 16.0], [2.86, 0.89, 16.63], [2.86, 3.15, 17.8], [0.95, 4.88, 18.05], [2.86, 1.28, 18.58], [0.95, 1.48, 18.87], [2.86, 6.07, 19.07], [0.95, 4.05, 20.24], [2.86, 2.05, 20.44], [0.95, 2.26, 20.73], [2.86, 5.24, 21.26], [0.95, 0.38, 21.51], [0.95, 2.62, 22.68], [0.95, 0.65, 23.32], [0.95, 5.31, 23.54], [2.86, 0.69, 23.76], [0.95, 3.7, 24.22], [2.86, 3.55, 24.65], [0.95, 1.56, 25.19], [2.86, 1.22, 25.74], [0.95, 4.29, 26.15], [2.86, 6.23, 26.52], [2.86, 4.25, 26.45], [2.86, 2.52, 27.08], [2.86, 2.34, 49.18], [0.95, 3.44, 47.76], [0.95, 1.24, 46.35], [2.86, 2.34, 43.44], [0.96, 3.44, 42.03], [0.96, 1.25, 40.61], [2.86, 2.34, 37.71], [0.96, 3.44, 36.3], [0.96, 1.25, 34.89], [2.86, 2.37, 31.98], [0.95, 3.42, 30.55], [0.96, 1.25, 29.14], [0.95, 5.63, 49.18], [2.86, 0.15, 47.76], [2.86, 4.54, 46.35], [0.96, 5.64, 43.44], [2.86, 0.15, 42.03], [2.86, 4.54, 40.61], [0.96, 5.64, 37.71], [2.86, 0.15, 36.3], [2.86, 4.54, 34.89], [0.96, 5.62, 31.94], [2.86, 0.19, 30.54], [2.86, 4.57, 29.16]], "largest_force_eV_per_A": 0.043}, "run_times": ["structure search with the learned potential PET-MAD and D3 (68 atoms): 218 s on 16 vCPUs (AMD EPYC).", "r²SCAN+rVV10 potentials and edges of a bulk crystal in our DFT code, 2 runs (3 to 22 atoms): 4 to 18 s each on 16 vCPUs (AMD EPYC).", "HSE06 band edges of a bulk crystal in our DFT code (22 atoms): 10 s on 60 vCPUs (AMD EPYC).", "HSE06 band edges of a bulk crystal in our DFT code (3 atoms): 7 s on 16 vCPUs (Intel Xeon).", "r²SCAN+rVV10 relaxation of a slab in our DFT code, 5 runs (24 to 68 atoms): 23 to 328 s each on 16 vCPUs (AMD EPYC, Intel Xeon).", "r²SCAN+rVV10 single point of a slab in our DFT code, 5 runs (24 to 68 atoms): 24 to 111 s each on 16 vCPUs (AMD EPYC, Intel Xeon)."]}